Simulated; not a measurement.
{"title": "Ordered monolayers of R–Si(OH)₃ (R = octadecyl) on Si(111), with one OH on each top Si atom", "method": "Plane-wave PAW DFT in VASP 6.6.1, at 0 K with no vibrations. rev-vdW-DF2 relaxed the structures, and r²SCAN+rVV10, optB88-vdW and BEEF-vdW are single points on those. The three vdW-DFs use VASP's recommended PAW datasets at 500 eV, and r²SCAN+rVV10 harder ones at 600 eV. The single points have real-space projectors, a dipole correction and on a metal a finer mesh of k-points than the relaxations. Smearing is Gaussian, of 0.15 eV on a metal and otherwise 0.03, and energies are extrapolated to none. At each density, rigid molecules with extended chains were packed from random starts, the learned potential PET-MAD-S with D3 relaxed and varied the best of those, and DFT relaxed the lowest few. The free molecule is the lowest of up to four conformers, with its chain extended.", "known_errors": "This kind of calculation missed our marks against measured monolayers, each of which was compared at its measured density, or else at the one with the lowest energy per molecule. For 33 layers the change of work function was off by 0.5 to 0.6 eV (69 to 87%, by the functional), mostly too negative, which is about as poor as guessing one value. Only 8 of those were measured from a clean face, and there rev-vdW-DF2 was off by 0.4 eV (56%). The tilts of 22 were off by 23° (109%), mostly too large. The thicknesses of 13 were off by 18%, and the densities of 18 by 19%, both mostly too small. The energies are unchecked. A second, harder search of 55 random layers found a packing over 0.1 eV lower for 3 of them, by up to 0.3 eV (16%). It moved their changes of work function, which depend strongly on the packing, by about 0.14 eV (12%) on average, and by up to 1.6 eV. Finer k-points moved 16 layers' energies by at most 0.02 eV (0.3% on average). The layer is a perfect crystal with at most three molecules in its cell, on a flat face. So small a cell can space the heads unevenly, which overstates a layer's crowding. A real layer has disordered chains, domains and pinholes, and may rebuild the face, as thiolates do on Cu, Ag and Au by binding adatoms. The search started from the stated form of the head, with acidic protons free to move, so another form may be lower. No barrier to forming the layer, or to its falling apart, was calculated. The energies leave out the entropy that a gas loses on binding, and any solvent, so they don't by themselves say which density forms. Its silanols aren't condensed with each other, as a real silane layer's partly are.", "face": {"name": "Si(111), with one OH on each top Si atom", "made": "The slab was cut from the bulk crystal, with 3 bilayers and an H-capped back. The lowest bilayer and its H are held. The best arrangements from annealing with the learned potential PET-MAD-S were at most 0.01 eV lower in DFT. It keeps the lattice constants of r²SCAN+rVV10, and was relaxed again in each layer's own cell.", "caveat": "The full, ordered layer is an idealised ending."}, "molecule": {"formula": "C₁₈H₄₀O₃Si", "smiles": "O[Si](O)(O)CCCCCCCCCCCCCCCCCC", "R": "octadecyl"}, "equation": "O–H* + R–Si(OH)₃ → O–Si(OH)₂R* + H₂O", "notation": "* marks what is on the face, and a negative energy is downhill from the clean face and the gas. A tilt is from the face's normal, and the thickness runs from the clean face's highest atom to each molecule's highest, both other than H, and is averaged over the cell's molecules. The change of work function is that of the vacuum level over the face, against that under the slab. It leaves out band bending.", "layers": [{"molecules_per_nm²": 3.91, "area_per_molecule_Å²": 25.6, "molecules_in_the_cell": 2, "k_points": "2×3", "energy_of_the_equation_per_molecule_eV": {"rev-vdW-DF2": -2.24, "r²SCAN+rVV10": -2.24, "optB88-vdW": -2.95, "BEEF-vdW": -1.59}, "energy_per_area_in_rev-vdW-DF2_eV_per_nm²": -8.7, "tilt_of_each_tail_degrees": [46, 47], "thickness_Å": 18.1, "gauche_bonds_within_the_cell's_tails": 0, "each_molecule's_bonds_to_the_face_Å": ["Si–O 1.64", "Si–O 1.65"], "packings_relaxed_with_the_potential": 80, "DFT's_other_packings_above_it_eV_per_molecule": [0.03, 0.12]}, {"molecules_per_nm²": 3.13, "area_per_molecule_Å²": 32.0, "molecules_in_the_cell": 2, "k_points": "2×3", "energy_of_the_equation_per_molecule_eV": {"rev-vdW-DF2": -2.44, "r²SCAN+rVV10": -2.44, "optB88-vdW": -3.13, "BEEF-vdW": -1.8}, "energy_per_area_in_rev-vdW-DF2_eV_per_nm²": -7.6, "tilt_of_each_tail_degrees": [57, 57], "thickness_Å": 14.9, "gauche_bonds_within_the_cell's_tails": 0, "each_molecule's_bonds_to_the_face_Å": ["Si–O 1.64", "Si–O 1.64"], "packings_relaxed_with_the_potential": 80, "DFT's_other_packings_above_it_eV_per_molecule": [0.02, 0.08]}], "between_the_densities": {"molecules_per_nm²_with_the_lowest_energy_per_molecule": {"rev-vdW-DF2": 3.13, "r²SCAN+rVV10": 3.13, "optB88-vdW": 3.13, "BEEF-vdW": 3.13}, "one_density_is_within_0.05_eV_of_the_lowest_in_every_method": true, "energy_of_each_added_molecule_eV": {"from 3.13 to 3.91 per nm²": {"rev-vdW-DF2": -1.4, "r²SCAN+rVV10": -1.5, "optB88-vdW": -2.2, "BEEF-vdW": -0.7}}, "note": "An added molecule's energy is a small difference between two layers, which magnifies their errors several times."}, "structure_of_one_layer": {"molecules_per_nm²": 3.91, "cell_Å": [[-3.844, 6.657, 0.0], [-5.766, -3.329, 0.0], [0.0, 0.0, 54.0]], "atoms_Å": ["Si -5.77 1.11 2.50 held", "H -5.77 1.11 1.00 held", "Si -1.92 3.33 3.28 held", "Si -3.84 0.00 5.64", "Si -5.77 -1.10 6.41", "Si -5.76 5.53 8.85", "Si -7.72 4.43 9.59", "O -7.88 4.35 11.23", "Si -3.84 -2.22 2.50 held", "H -3.84 -2.22 1.00 held", "Si 0.00 0.00 3.28 held", "Si -5.77 3.34 5.64", "Si -7.70 2.22 6.42", "Si -3.83 2.25 8.79", "Si -5.75 1.13 9.51", "O -5.69 1.18 11.20", "H -6.49 0.86 11.70", "Si -1.92 1.11 2.50 held", "H -1.92 1.11 1.00 held", "Si -3.84 0.00 3.28 held", "Si -5.78 -3.33 5.64", "Si -1.92 -1.11 6.47", "Si -7.69 2.23 8.77", "Si -3.82 4.45 9.64", "O -3.74 4.47 11.30", "Si -3.84 4.44 2.50 held", "H -3.84 4.44 1.00 held", "Si -5.77 3.33 3.28 held", "Si -7.69 0.00 5.63", "Si -3.85 2.23 6.43", "Si -5.76 -1.10 8.76", "Si -1.91 1.12 9.55", "O -1.90 1.06 11.23", "H -1.85 1.91 11.75", "Si -3.52 3.89 12.82", "O -4.44 2.54 13.07", "O -1.90 3.34 12.66", "C -3.60 5.04 14.27", "C -4.55 4.84 15.46", "C -4.70 6.18 16.19", "C -5.51 6.20 17.48", "C -5.67 7.63 18.01", "C -6.45 7.77 19.31", "C -6.61 9.23 19.74", "C -7.39 9.41 21.05", "C -7.56 10.87 21.46", "C -8.33 11.05 22.77", "C -8.50 12.51 23.19", "C -9.27 12.68 24.50", "C -9.45 14.14 24.92", "C -10.20 14.31 26.24", "C -10.36 15.77 26.66", "C -11.07 15.96 28.00", "C -11.25 17.43 28.38", "C -11.95 17.62 29.73", "H -4.74 1.99 12.28", "H -1.43 3.18 13.50", "H -2.57 5.15 14.65", "H -3.83 6.01 13.81", "H -4.14 4.07 16.15", "H -5.55 4.48 15.15", "H -5.16 6.89 15.47", "H -3.69 6.58 16.40", "H -6.51 5.75 17.31", "H -5.02 5.56 18.25", "H -6.17 8.24 17.23", "H -4.67 8.07 18.14", "H -5.94 7.20 20.11", "H -7.45 7.31 19.20", "H -5.61 9.69 19.85", "H -7.12 9.79 18.94", "H -8.39 8.94 20.95", "H -6.88 8.85 21.86", "H -8.08 11.42 20.65", "H -6.56 11.34 21.56", "H -7.80 10.50 23.58", "H -9.32 10.58 22.68", "H -7.51 12.98 23.28", "H -9.03 13.06 22.39", "H -10.26 12.20 24.41", "H -8.74 12.13 25.31", "H -9.98 14.69 24.12", "H -8.45 14.62 25.00", "H -9.67 13.76 27.04", "H -11.20 13.84 26.15", "H -9.36 16.25 26.70", "H -10.92 16.32 25.87", "H -12.05 15.46 27.97", "H -10.48 15.44 28.79", "H -10.27 17.92 28.40", "H -11.84 17.93 27.59", "H -11.37 17.16 30.54", "H -12.08 18.69 29.97", "H -12.95 17.15 29.73", "Si -3.53 -2.01 12.78", "O -2.19 -1.07 12.77", "O -3.13 -3.40 13.53", "C -4.94 -1.18 13.65", "C -4.66 -0.62 15.05", "C -5.83 0.23 15.56", "C -5.60 0.91 16.90", "C -6.76 1.81 17.31", "C -6.55 2.52 18.64", "C -7.73 3.41 19.05", "C -7.50 4.14 20.37", "C -8.68 5.01 20.79", "C -8.45 5.75 22.11", "C -9.62 6.63 22.53", "C -9.38 7.38 23.84", "C -10.55 8.27 24.26", "C -10.31 9.03 25.56", "C -11.49 9.89 25.98", "C -11.27 10.65 27.29", "C -12.48 11.46 27.74", "C -12.26 12.20 29.06", "H -2.10 -0.28 12.18", "H -2.18 -3.68 13.45", "H -5.19 -0.34 12.98", "H -5.82 -1.85 13.66", "H -3.75 0.00 15.02", "H -4.46 -1.45 15.76", "H -6.74 -0.40 15.62", "H -6.03 1.02 14.81", "H -5.43 0.14 17.69", "H -4.67 1.51 16.85", "H -7.70 1.22 17.35", "H -6.92 2.57 16.51", "H -5.63 3.13 18.59", "H -6.38 1.76 19.43", "H -7.92 4.15 18.25", "H -8.64 2.79 19.12", "H -7.30 3.39 21.17", "H -6.59 4.76 20.30", "H -9.59 4.38 20.88", "H -8.90 5.75 19.99", "H -7.54 6.38 22.02", "H -8.23 5.02 22.91", "H -9.85 7.36 21.72", "H -10.53 6.00 22.63", "H -9.16 6.66 24.64", "H -8.47 8.01 23.73", "H -11.46 7.64 24.37", "H -10.78 8.99 23.45", "H -9.41 9.66 25.45", "H -10.08 8.31 26.37", "H -11.73 10.62 25.18", "H -12.39 9.25 26.08", "H -11.00 9.93 28.09", "H -10.39 11.32 27.18", "H -12.74 12.19 26.94", "H -13.35 10.79 27.83", "H -11.40 12.89 28.99", "H -13.14 12.79 29.34", "H -12.05 11.49 29.88"]}, "run_times": ["rev-vdW-DF2 relaxation of a molecule in VASP, with the learned potential PET-MAD-S choosing the steps, 2 runs (62 atoms): 624 to 1,097 s each on 32 vCPUs (AMD EPYC, Intel Xeon).", "single points of a molecule in VASP, in rev-vdW-DF2, optB88-vdW, BEEF-vdW (62 atoms): 635 s on 32 vCPUs (AMD EPYC).", "single points of a molecule in VASP, in r²SCAN+rVV10 (62 atoms): 420 s on 32 vCPUs (AMD EPYC).", "rev-vdW-DF2 relaxation of a molecule in VASP, with the learned potential PET-MAD-S choosing the steps (3 atoms): 206 s on 8 vCPUs (AMD EPYC).", "single points of a molecule in VASP, in rev-vdW-DF2, optB88-vdW, BEEF-vdW (3 atoms): 410 s on 8 vCPUs (AMD EPYC).", "single points of a molecule in VASP, in r²SCAN+rVV10 (3 atoms): 295 s on 8 vCPUs (AMD EPYC).", "search over packings with the learned potential PET-MAD-S and D3, 2 runs (154 to 163 atoms): 1,193 to 1,972 s each on 32 vCPUs (AMD EPYC).", "rev-vdW-DF2 relaxation in VASP, with the learned potential PET-MAD-S choosing the steps, 6 runs (154 to 163 atoms): 617 to 980 s each on 32 vCPUs (AMD EPYC, Intel Xeon).", "rev-vdW-DF2 relaxation in VASP, with the learned potential PET-MAD-S choosing the steps, 4 runs (36 to 45 atoms): 420 to 621 s each on 16 vCPUs (Intel Xeon).", "single points in VASP, in rev-vdW-DF2, optB88-vdW, BEEF-vdW, 2 runs (154 to 163 atoms): 456 to 629 s each on 32 vCPUs (Intel Xeon).", "single points in VASP, in r²SCAN+rVV10, 4 runs (36 to 163 atoms): 281 to 1,352 s each on 32 vCPUs (AMD EPYC, Intel Xeon).", "single points in VASP, in rev-vdW-DF2, with spin, 2 runs (154 to 163 atoms): 448 to 511 s each on 32 vCPUs (Intel Xeon).", "single points in VASP, in rev-vdW-DF2, optB88-vdW, BEEF-vdW, 2 runs (36 to 45 atoms): 406 to 536 s each on 16 vCPUs (Intel Xeon)."]}